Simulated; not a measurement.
{"series": "Local modes of Si_Hf–H_i(-1) across hosts", "what_changes": "the host", "about": "These values are gathered from the members' own records, and the series may have further members that aren't given here. A pair of members is compared in the methods that have both. The methods disagree on it if two put it in opposite orders, each by more than any stated margin, and it's otherwise too close to tell if one is within that margin. Signs are counted likewise. A percentage is null where the mean size is within the margin. Agreement between methods doesn't show that they're right.", "quantities": [{"quantity": "the harmonic wavenumber of the highest local vibrational mode of the defect's light atoms and their neighbours, in cm⁻¹", "methods_and_checks": ["Plane-wave PAW DFT in VASP, by finite displacements, in cells of 64 to 224 sites. Each method relaxes the defect itself, on one fixed lattice. A mode counts as local only outside the host's phonon bands, so a defect with none may still vibrate faster than one whose mode lies in a gap between them. Another method's value is for the mode that is highest in r²SCAN, though it may not be that method's own highest. It's r²SCAN's value times their ratio, which may be from a smaller cell or fewer k-points. A small v is a vacancy. For modes of H, r²SCAN passed a check against 43 measured lines, mostly stretches, in Si, Ge, III–V and II–VI compounds and oxides. Taking the anharmonic fundamental where one is given, it was 3.3% off on average and 12% at worst, and its changes between defects in one host were 15% off, with the right sign in all 61 that were over 3%. Ten of those stretches have only a harmonic value, which was 5% too high on average. With the same anharmonic shifts, HSE06 was about 4% off (mostly too high), PBEsol 6% (mostly too low) and RPBE 3%."], "members": [{"member": "Hf₀.₅Zr₀.₅O₂ in hafnia's polar orthorhombic form, with Hf and Zr in alternate (001) planes", "note": "In r²SCAN it lies 248% above the host's phonon bands. The light atom with the largest share is H (97%), which is nearest to Si at 1.40 Å.", "r²SCAN": 2725.0, "HSE06": 2719.0, "PBEsol": 2584.0, "RPBE": 2682.0}, {"member": "hafnon, HfSiO₄", "note": "In r²SCAN it lies 144% above the host's phonon bands. The light atom with the largest share is H (96%), which is nearest to Si at 1.39 Å.", "r²SCAN": 2730.0, "HSE06": 2712.0, "PBEsol": 2538.0, "RPBE": 2666.0}, {"member": "monoclinic HfO₂", "note": "In r²SCAN it lies 234% above the host's phonon bands. The light atom with the largest share is H (97%), which is nearest to Si at 1.40 Å.", "r²SCAN": 2738.0, "HSE06": 2735.0, "PBEsol": 2604.0, "RPBE": 2700.0}, {"member": "polar orthorhombic HfO₂", "note": "In r²SCAN it lies 249% above the host's phonon bands. The light atom with the largest share is H (97%), which is nearest to Si at 1.40 Å.", "r²SCAN": 2742.0, "HSE06": 2736.0, "PBEsol": 2597.0, "RPBE": 2706.0}], "agreement": {"margin": 10.0, "all methods": {"on_each_member's_sign": {"agree": 4, "disagree": 0}, "on_each_pair's_order": {"agree": 3, "disagree": 0, "too_close_to_tell": 3}}, "HSE06 against r²SCAN": {"on_each_member's_sign": {"agree": 4, "disagree": 0}, "on_each_pair's_order": {"agree": 3, "disagree": 0, "too_close_to_tell": 3}, "mean_difference": -8.25, "mean_absolute_difference_as_percent_of_the_mean_size": 0.3, "mean_absolute_difference_in_changes_between_members_as_percent_of_their_mean_size": null}, "PBEsol against r²SCAN": {"on_each_member's_sign": {"agree": 4, "disagree": 0}, "on_each_pair's_order": {"agree": 3, "disagree": 0, "too_close_to_tell": 3}, "mean_difference": -153.0, "mean_absolute_difference_as_percent_of_the_mean_size": 5.6, "mean_absolute_difference_in_changes_between_members_as_percent_of_their_mean_size": null}, "RPBE against r²SCAN": {"on_each_member's_sign": {"agree": 4, "disagree": 0}, "on_each_pair's_order": {"agree": 3, "disagree": 0, "too_close_to_tell": 3}, "mean_difference": -45.2, "mean_absolute_difference_as_percent_of_the_mean_size": 1.7, "mean_absolute_difference_in_changes_between_members_as_percent_of_their_mean_size": null}}}]}